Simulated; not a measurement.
{"material": "Pm-3m ErMg(110) on C2/m BiSe₂(100)", "family": "metals on semiconductors and insulators", "design": {"substrate": "BiSe2", "film": "ErMg", "fit": 1}, "method": "One abrupt interface between two stoichiometric slabs in vacuum, at 0 K, with the film strained to the substrate. Indices are on the axes of each space group's standard setting. Each crystal was relaxed beforehand in r²SCAN+rVV10 in VASP. The learned potential PET-MAD ranked its faces and endings, and with D3 chose the arrangement, and but for magnetic metals and some other magnets set the film's thinning and inner displacements and each slab's far face, which DFT holds as they are. r²SCAN+rVV10 in our DFT code (PAW, 480 eV, dipole correction) relaxed up to 6 Å on each side of the interface, and the same atoms of each slab alone, for up to three pairs of endings. The values are those of the pair with the highest work of separation less the cost of its two cuts, which is the potential's less what the bare slabs gain in DFT. Band edges are those of the unstrained bulk crystals in HSE06, plus any spin–orbit shift, lined up by the atoms' potentials in each slab's middle, and followed to the interface along any field there. The spin–orbit shifts of BiSe₂ are HSE06's own, on that build. They're how far the whole zone's edges move, against the mean potential, when the coupling is turned on.", "check_against_measurements": {"summary": "The barriers were compared with published measurements on 249 pairs, whatever face was measured and with a pair's two barriers related by its measured gap, and were 0.45 eV off for electrons and 0.53 for holes (root mean square), with the largest misses on wide gaps. Their differences between two substrates under one metal beat predicting none, though for electrons only narrowly without the gaps of over 5 eV, but those between two metals on one substrate didn't: they were 0.44 eV off against 0.38, though 70% of those measured at 0.2 eV or more had the right sign. The works were compared with those of 62 pairs, mostly from liquid drops on ceramics or glass and then raised by 28% (the median by which the solid metals' calculated surface energies exceed their liquids' measured surface tensions), and were 0.76 J/m² too high on average, most of all on nitrides, SiC and diamond, and their differences were worse than predicting none (1.04 against 0.54 J/m²). The dipole is unchecked. Where two metals' barriers were calculated to differ by 0.65 eV or more, the measured difference was typically a third of that, so a ranking of metals is the calculation's, and may not hold in real contacts. The 25 electron barriers that were calculated at 0.6 eV or less, with 1.5 eV or more for holes, were 0.5 eV too low on average. About a fifth of the library was added after this comparison: most of its magnets, ordered alloys and semimetals, every crystal of over 24 atoms, and those with Pr, Nd or a noble gas. Eleven electron barriers with those metals, seven of them Cr's, were then 0.77 eV off, or 0.43 without Cr on BN, which was 2.2 eV too low. Three more were stopped unfinished.", "properties": {"electron barrier": {"bar": "missed, with an error in a change of substrate of 0.63 eV, against a bar of 0.40 and 1.31 for predicting no change", "least_change_taken_as_resolved": "0.65 eV"}, "hole barrier": {"bar": "missed, with an error in a change of substrate of 0.80 eV, against a bar of 0.40 and 1.71 for predicting no change", "least_change_taken_as_resolved": "0.8 eV"}}, "failed": {"a barrier's change between two metals on one substrate": "an error of 0.44 eV, against a bar of 0.40 and 0.38 for predicting no change", "work of separation": "an error in a change of 1.04 J/m², against a bar of 0.45 and 0.54 for predicting no change"}}, "known_limit": "Against measurements of liquid metals on crystals with a gap, this method's works of separation did worse than predicting no change. They are those of ideal, clean faces, and can be many times the measured ones, above all on diamond, SiC and nitrides. Where our DFT code holds a lanthanide's 4f shell in the core, it uses pslibrary's PAW files with an added f projector. That projector was set by agreement with VASP, so a repeat in VASP isn't wholly independent. Our DFT code often warns that a k-mesh, which is shifted off Γ, lacks the crystal's symmetry. For 107 bulk crystals with that warning, the HSE06 gaps were within 0.1 eV of VASP's. Its effect on the slabs is untested.", "warnings": ["The 4f electrons of Er are held in the core, as for a trivalent atom, by pslibrary's PAW files with an added f projector that was set by agreement with VASP.", "Nothing tests how far the two crystals would react in time, or whether this interface could be grown. Other faces, endings or oxygen contents can give very different values."], "caution": "Some of these results are doubtful; see the notes after them.", "substrate": {"formula": "BiSe2", "space_group": "C2/m", "lattice_lengths_A": [16.756, 4.162, 12.138], "face": "(100)", "cells_in_the_ending": 1, "outer_planes_before_relaxing": "BiSe, Se at 0.7 Å, Bi at 1.3 Å, Se at 1.7 Å", "on_the_relaxed_bare_face": "each element's outermost atom lies at a depth of 0.0 Å for Se and 1.1 Å for Bi", "hse06_gap_eV": 0.7, "r2scan_rvv10_gap_without_spin_orbit_coupling_eV": 1.05, "spin_orbit_coupling_included": true, "bare_ionisation_energy_eV": 5.56, "bare_electron_affinity_eV": 4.85}, "film": {"formula": "ErMg", "space_group": "Pm-3m", "lattice_lengths_A": [3.749, 3.749, 3.749], "face": "(110)", "cells_in_the_ending": 1, "outer_planes_before_relaxing": "ErMg, ErMg at 2.7 Å", "on_the_relaxed_bare_face": "each element's outermost atom lies at a depth of 0.0 Å for Mg and 0.3 Å for Er", "note": "The lattice lengths are the unstrained crystal's, and the bare levels the strained film's.", "bare_work_function_eV": 3.86}, "fit": "8 cells of ErMg(110) on 3 of BiSe₂(100), with [1-1-1] along [010], in 151.6 Å² and 224 atoms; the film is strained by −0.9% and −3.8% in the plane and +0.9% along its normal", "values": {"electron_barrier_eV": 0.7, "hole_barrier_eV": 0.01, "work_of_separation_J_per_m2": 2.52, "shortest_distance_across_A": 2.61, "interface_dipole_eV": -1.69}, "standard_errors": {"electron_barrier_eV": 0.2, "hole_barrier_eV": 0.2, "interface_dipole_eV": 0.2}, "definitions": {"electron_barrier_eV": "The substrate's conduction edge less the Fermi level.", "hole_barrier_eV": "The Fermi level less the substrate's valence edge.", "work_of_separation_J_per_m2": "The energy to part the interface into two relaxed slabs, with the film still strained.", "shortest_distance_across_A": "The shortest distance between an atom of the substrate and one of the film.", "interface_dipole_eV": "How far joining raises the film's levels against the substrate's, from where a common vacuum level puts them.", "standard_errors": "Rough allowances for tied endings, a field in a slab, charge in r²SCAN's bands or a semimetal's gap on the k-mesh. They aren't statistical, and leave out the method's own error."}, "search": ["the learned potential PET-MAD, with D3's dispersion, relaxed 32 placings, and has a work of separation of 2.44 J/m² for this one", "BiSe₂ ends, before relaxing and in one cell of its face, in BiSe, Se at 0.7 Å, Bi at 1.3 Å, Se at 1.7 Å", "ErMg ends, before relaxing and in one cell of its face, in ErMg, ErMg at 2.7 Å", "the potential has no spin, and was given Y in place of Er"], "other_endings": [], "bonding": "shortest distance across 2.61 Å (Mg–Se, the film's atom first); contacts within 1.17 times their covalent radii and 0.7 Å of both atoms' shortest: Mg–Se 6.6 per nm² at 2.61–2.79 Å, Er–Se 10.6 per nm² at 2.62–3.00 Å, Mg–Bi 3.3 per nm² at 3.01–3.22 Å, Er–Bi 2.6 per nm² at 3.19–3.38 Å", "structure": {"cell_A": [[-12.487, 0.0, 0.0], [-4.162, -12.138, 0.0], [0.0, 0.0, 53.76]], "symbols": "Se Bi Se Bi Se Se Se Se Bi Se Bi Se Se Bi Se Bi Se Se Se Se Bi Se Bi Se Se Bi Se Bi Se Se Se Se Bi Se Bi Se Se Bi Se Bi Se Se Se Se Bi Se Bi Se Se Bi Se Bi Se Se Se Se Bi Se Bi Se Se Bi Se Bi Se Se Se Se Bi Se Bi Se Se Bi Se Bi Se Se Se Se Bi Se Bi Se Se Bi Se Bi Se Se Se Se Bi Se Bi Se Se Bi Se Bi Se Se Se Se Bi Se Bi Se Se Bi Se Bi Se Se Se Se Bi Se Bi Se Se Bi Se Bi Se Se Se Se Bi Se Bi Se Se Bi Se Bi Se Se Se Se Bi Se Bi Se Er Mg Er Mg Er Mg Er Mg Er Mg Er Mg Er Mg Er Mg Er Mg Er Mg Er Mg Er Mg Er Mg Er Mg Er Mg Er Mg Er Mg Er Mg Er Mg Er Mg Er Mg Er Mg Er Mg Er Mg Er Mg Er Mg Er Mg Er Mg Er Mg Er Mg Er Mg Er Mg Er Mg Er Mg Er Mg Er Mg Er Mg Er Mg Er Mg Er Mg", "substrate_atoms": 144, "positions_from_the_learned_potential_A": [[-12.47, -11.64, 7.38], [-10.93, -7.87, 8.11], [-10.04, -5.54, 8.58], [-10.38, -0.06, 9.17], [-8.31, -2.19, 9.34], [-13.06, -8.07, 9.99], [-8.31, -10.22, 10.98], [-12.47, -3.22, 11.49], [-10.38, -5.24, 11.87], [-10.44, -0.43, 12.57], [-10.41, -9.89, 13.1], [-12.49, -6.96, 13.26], [-10.41, -4.0, 14.34], [-8.32, -1.08, 14.49], [-12.49, -10.55, 15.06], [-12.49, -5.65, 15.65], [-10.41, -7.71, 15.99], [-10.41, -0.87, 16.64], [-10.41, -3.05, 17.61], [-10.41, -8.34, 18.26], [-12.49, -10.41, 18.6], [-8.32, -5.51, 19.19], [-12.49, -2.84, 19.76], [-10.41, -12.05, 19.91], [-12.49, -9.09, 20.99], [-10.41, -6.16, 21.14], [-10.41, -3.5, 21.71], [-10.41, -10.74, 22.3], [-8.32, -0.66, 22.64], [-12.49, -5.96, 23.3], [-8.32, -8.14, 24.26], [-12.49, -1.3, 24.92], [-10.41, -3.36, 25.26], [-10.41, -10.6, 25.84], [-10.41, -7.93, 26.42], [-12.49, -5.0, 26.57], [-10.41, -2.04, 27.65], [-8.32, -11.25, 27.8], [-12.47, -8.58, 28.35], [-12.48, -4.02, 29.08], [-10.4, -5.68, 29.7], [-10.41, -11.04, 29.98], [-10.09, -1.03, 30.95], [-10.51, -5.98, 33.28], [-12.53, -7.79, 32.76], [-8.25, -3.54, 33.45], [-12.01, -0.31, 33.29], [-10.24, -9.97, 33.66], [-8.3, -11.64, 7.38], [-6.77, -7.87, 8.11], [-5.88, -5.54, 8.58], [-6.22, -0.06, 9.17], [-4.15, -2.19, 9.34], [-8.9, -8.07, 9.99], [-4.15, -10.22, 10.98], [-8.31, -3.22, 11.49], [-6.22, -5.24, 11.87], [-6.28, -0.43, 12.57], [-6.24, -9.89, 13.1], [-8.32, -6.96, 13.26], [-6.24, -4.0, 14.34], [-4.16, -1.08, 14.49], [-8.32, -10.55, 15.06], [-8.32, -5.65, 15.65], [-6.24, -7.71, 15.99], [-6.24, -0.87, 16.64], [-6.24, -3.05, 17.61], [-6.24, -8.34, 18.26], [-8.32, -10.41, 18.6], [-4.16, -5.51, 19.19], [-8.32, -2.84, 19.76], [-6.24, -12.05, 19.91], [-8.32, -9.09, 20.99], [-6.24, -6.16, 21.14], [-6.24, -3.5, 21.71], [-6.24, -10.74, 22.3], [-4.16, -0.66, 22.64], [-8.32, -5.96, 23.3], [-4.16, -8.14, 24.26], [-8.32, -1.3, 24.92], [-6.24, -3.36, 25.26], [-6.24, -10.6, 25.84], [-6.24, -7.93, 26.42], [-8.32, -5.0, 26.57], [-6.24, -2.04, 27.65], [-4.16, -11.25, 27.8], [-8.33, -8.58, 28.38], [-8.54, -3.75, 28.96], [-6.27, -5.64, 29.3], [-6.19, -11.17, 29.95], [-6.31, -0.9, 31.3], [-6.26, -6.06, 31.64], [-8.25, -7.72, 32.75], [-4.28, -3.53, 33.86], [-12.56, -11.78, 32.72], [-6.33, -9.77, 34.02], [-4.14, -11.64, 7.38], [-15.09, -7.87, 8.11], [-14.2, -5.54, 8.58], [-2.05, -0.06, 9.17], [-12.47, -2.19, 9.34], [-4.73, -8.07, 9.99], [-12.47, -10.22, 10.98], [-4.15, -3.22, 11.49], [-2.06, -5.24, 11.87], [-2.12, -0.43, 12.57], [-14.57, -9.89, 13.1], [-4.16, -6.96, 13.26], [-2.08, -4.0, 14.34], [-12.49, -1.08, 14.49], [-4.16, -10.55, 15.06], [-4.16, -5.65, 15.65], [-14.57, -7.71, 15.99], [-2.08, -0.87, 16.64], [-2.08, -3.05, 17.61], [-14.57, -8.34, 18.26], [-4.16, -10.41, 18.6], [-12.49, -5.51, 19.19], [-4.16, -2.84, 19.76], [-14.57, -12.05, 19.91], [-4.16, -9.09, 20.99], [-14.57, -6.16, 21.14], [-2.08, -3.5, 21.71], [-14.57, -10.74, 22.3], [-12.49, -0.66, 22.64], [-4.16, -5.96, 23.3], [-12.49, -8.14, 24.26], [-4.16, -1.3, 24.92], [-2.08, -3.36, 25.26], [-14.57, -10.6, 25.84], [-14.57, -7.93, 26.42], [-4.16, -5.0, 26.57], [-2.08, -2.04, 27.65], [-12.49, -11.25, 27.8], [-4.17, -8.6, 28.4], [-3.96, -3.73, 28.94], [-2.09, -5.72, 29.55], [-14.59, -11.06, 29.92], [-2.24, -1.21, 30.9], [-14.37, -5.75, 32.98], [-3.99, -7.45, 32.32], [-12.75, -2.97, 33.4], [-8.16, -12.01, 32.48], [-14.86, -9.59, 33.63], [-10.55, -8.13, 46.23], [-11.59, -11.17, 46.38], [-12.63, -9.65, 43.67], [-9.5, -9.65, 43.57], [-10.54, -8.13, 40.91], [-11.58, -11.17, 40.91], [-12.63, -9.66, 38.3], [-9.52, -9.62, 38.18], [-10.56, -7.98, 35.53], [-11.51, -11.09, 35.68], [-14.71, -11.17, 46.23], [-11.59, -2.06, 46.38], [-12.63, -0.55, 43.67], [-9.5, -0.55, 43.57], [-14.7, -11.17, 40.91], [-11.58, -2.06, 40.91], [-12.59, -0.58, 38.36], [-9.46, -0.6, 38.37], [-14.6, -11.25, 35.82], [-11.73, -2.11, 35.73], [-4.3, -8.13, 46.23], [-5.34, -11.17, 46.38], [-6.38, -9.65, 43.67], [-15.74, -9.65, 43.57], [-4.3, -8.13, 40.91], [-5.34, -11.17, 40.91], [-6.4, -9.63, 38.33], [-15.79, -9.65, 38.22], [-4.32, -8.4, 35.4], [-5.25, -11.43, 35.81], [-8.47, -11.17, 46.23], [-5.34, -2.06, 46.38], [-6.38, -0.55, 43.67], [-3.26, -0.55, 43.57], [-8.46, -11.17, 40.91], [-5.34, -2.06, 40.91], [-6.34, -0.57, 38.21], [-3.17, -0.61, 38.01], [-8.37, -10.99, 35.56], [-5.51, -1.8, 35.4], [-8.47, -2.06, 46.23], [-9.51, -5.1, 46.38], [-10.54, -3.58, 43.67], [-7.42, -3.58, 43.57], [-8.46, -2.06, 40.91], [-9.5, -5.1, 40.91], [-10.54, -3.61, 38.22], [-7.38, -3.62, 37.9], [-8.66, -1.84, 35.44], [-9.32, -4.97, 35.52], [-12.63, -5.1, 46.23], [-13.67, -8.13, 46.38], [-14.71, -6.62, 43.67], [-11.58, -6.61, 43.57], [-12.62, -5.1, 40.91], [-13.66, -8.13, 40.91], [-14.75, -6.62, 38.19], [-11.64, -6.58, 38.17], [-12.53, -5.18, 35.13], [-13.62, -8.21, 35.61], [-2.22, -2.06, 46.23], [-3.26, -5.1, 46.38], [-4.3, -3.58, 43.67], [-13.66, -3.58, 43.57], [-2.22, -2.06, 40.91], [-3.26, -5.1, 40.91], [-4.29, -3.59, 38.12], [-13.68, -3.56, 37.88], [-2.34, -2.04, 34.97], [-3.19, -5.4, 35.4], [-6.39, -5.1, 46.23], [-7.43, -8.13, 46.38], [-8.46, -6.62, 43.67], [-5.34, -6.61, 43.57], [-6.38, -5.1, 40.91], [-7.42, -8.13, 40.91], [-8.5, -6.58, 38.27], [-5.42, -6.54, 37.81], [-6.31, -5.21, 34.38], [-7.44, -7.87, 35.68]], "relaxed_positions_A": [[-12.47, -11.64, 7.38], [-10.93, -7.87, 8.11], [-10.04, -5.54, 8.58], [-10.38, -0.06, 9.17], [-8.31, -2.19, 9.34], [-13.06, -8.07, 9.99], [-8.31, -10.22, 10.98], [-12.47, -3.22, 11.49], [-10.38, -5.24, 11.87], [-10.44, -0.43, 12.57], [-10.41, -9.89, 13.1], [-12.49, -6.96, 13.26], [-10.41, -4.0, 14.34], [-8.32, -1.08, 14.49], [-12.49, -10.55, 15.06], [-12.49, -5.65, 15.65], [-10.41, -7.71, 15.99], [-10.41, -0.87, 16.64], [-10.41, -3.05, 17.61], [-10.41, -8.34, 18.26], [-12.49, -10.41, 18.6], [-8.32, -5.51, 19.19], [-12.49, -2.84, 19.76], [-10.41, -12.05, 19.91], [-12.49, -9.09, 20.99], [-10.41, -6.16, 21.14], [-10.41, -3.5, 21.71], [-10.41, -10.74, 22.3], [-8.32, -0.66, 22.64], [-12.49, -5.96, 23.3], [-8.32, -8.14, 24.26], [-12.49, -1.3, 24.92], [-10.41, -3.36, 25.26], [-10.41, -10.6, 25.84], [-10.41, -7.93, 26.42], [-12.49, -5.0, 26.57], [-10.41, -2.04, 27.65], [-8.32, -11.25, 27.8], [-12.47, -8.57, 28.36], [-12.48, -4.02, 29.07], [-10.38, -5.65, 29.74], [-10.39, -11.0, 30.0], [-10.03, -1.08, 30.89], [-10.56, -5.96, 33.27], [-12.54, -7.82, 32.73], [-8.18, -3.5, 33.49], [-11.99, -0.35, 33.28], [-10.16, -9.93, 33.64], [-8.3, -11.64, 7.38], [-6.77, -7.87, 8.11], [-5.88, -5.54, 8.58], [-6.22, -0.06, 9.17], [-4.15, -2.19, 9.34], [-8.9, -8.07, 9.99], [-4.15, -10.22, 10.98], [-8.31, -3.22, 11.49], [-6.22, -5.24, 11.87], [-6.28, -0.43, 12.57], [-6.24, -9.89, 13.1], [-8.32, -6.96, 13.26], [-6.24, -4.0, 14.34], [-4.16, -1.08, 14.49], [-8.32, -10.55, 15.06], [-8.32, -5.65, 15.65], [-6.24, -7.71, 15.99], [-6.24, -0.87, 16.64], [-6.24, -3.05, 17.61], [-6.24, -8.34, 18.26], [-8.32, -10.41, 18.6], [-4.16, -5.51, 19.19], [-8.32, -2.84, 19.76], [-6.24, -12.05, 19.91], [-8.32, -9.09, 20.99], [-6.24, -6.16, 21.14], [-6.24, -3.5, 21.71], [-6.24, -10.74, 22.3], [-4.16, -0.66, 22.64], [-8.32, -5.96, 23.3], [-4.16, -8.14, 24.26], [-8.32, -1.3, 24.92], [-6.24, -3.36, 25.26], [-6.24, -10.6, 25.84], [-6.24, -7.93, 26.42], [-8.32, -5.0, 26.57], [-6.24, -2.04, 27.65], [-4.16, -11.25, 27.8], [-8.33, -8.58, 28.38], [-8.52, -3.72, 28.94], [-6.26, -5.65, 29.22], [-6.17, -11.14, 29.97], [-6.26, -0.9, 31.27], [-6.26, -5.99, 31.58], [-8.3, -7.61, 32.67], [-4.28, -3.53, 33.85], [-12.57, -11.82, 32.69], [-6.37, -9.67, 34.02], [-4.14, -11.64, 7.38], [-15.09, -7.87, 8.11], [-14.2, -5.54, 8.58], [-2.05, -0.06, 9.17], [-12.47, -2.19, 9.34], [-4.73, -8.07, 9.99], [-12.47, -10.22, 10.98], [-4.15, -3.22, 11.49], [-2.06, -5.24, 11.87], [-2.12, -0.43, 12.57], [-14.57, -9.89, 13.1], [-4.16, -6.96, 13.26], [-2.08, -4.0, 14.34], [-12.49, -1.08, 14.49], [-4.16, -10.55, 15.06], [-4.16, -5.65, 15.65], [-14.57, -7.71, 15.99], [-2.08, -0.87, 16.64], [-2.08, -3.05, 17.61], [-14.57, -8.34, 18.26], [-4.16, -10.41, 18.6], [-12.49, -5.51, 19.19], [-4.16, -2.84, 19.76], [-14.57, -12.05, 19.91], [-4.16, -9.09, 20.99], [-14.57, -6.16, 21.14], [-2.08, -3.5, 21.71], [-14.57, -10.74, 22.3], [-12.49, -0.66, 22.64], [-4.16, -5.96, 23.3], [-12.49, -8.14, 24.26], [-4.16, -1.3, 24.92], [-2.08, -3.36, 25.26], [-14.57, -10.6, 25.84], [-14.57, -7.93, 26.42], [-4.16, -5.0, 26.57], [-2.08, -2.04, 27.65], [-12.49, -11.25, 27.8], [-4.16, -8.6, 28.4], [-3.98, -3.69, 28.91], [-2.13, -5.71, 29.56], [-14.58, -11.07, 29.95], [-2.14, -1.21, 30.88], [-14.33, -5.74, 32.92], [-4.0, -7.43, 32.36], [-12.81, -2.99, 33.42], [-8.05, -12.07, 32.48], [-14.95, -9.59, 33.64], [-10.57, -8.12, 46.11], [-11.61, -11.15, 46.27], [-12.65, -9.64, 43.56], [-9.53, -9.63, 43.46], [-10.57, -8.12, 40.8], [-11.61, -11.15, 40.8], [-12.64, -9.64, 38.22], [-9.54, -9.63, 38.12], [-10.6, -7.98, 35.49], [-11.53, -11.07, 35.64], [-14.73, -11.15, 46.11], [-11.61, -2.05, 46.27], [-12.65, -0.53, 43.56], [-9.53, -0.53, 43.46], [-14.73, -11.15, 40.8], [-11.61, -2.05, 40.8], [-12.62, -0.53, 38.26], [-9.48, -0.56, 38.29], [-14.65, -11.23, 35.8], [-11.71, -2.13, 35.7], [-4.33, -8.12, 46.11], [-5.37, -11.15, 46.27], [-6.41, -9.64, 43.56], [-15.77, -9.63, 43.46], [-4.32, -8.12, 40.8], [-5.36, -11.15, 40.8], [-6.4, -9.63, 38.25], [-15.77, -9.63, 38.2], [-4.33, -8.38, 35.46], [-5.3, -11.41, 35.66], [-8.49, -11.15, 46.11], [-5.37, -2.05, 46.27], [-6.41, -0.53, 43.56], [-3.28, -0.53, 43.46], [-8.49, -11.15, 40.8], [-5.36, -2.05, 40.8], [-6.36, -0.57, 38.12], [-3.21, -0.59, 37.99], [-8.41, -11.03, 35.53], [-5.57, -1.84, 35.36], [-8.49, -2.05, 46.11], [-9.53, -5.08, 46.27], [-10.57, -3.57, 43.56], [-7.45, -3.56, 43.46], [-8.49, -2.05, 40.8], [-9.53, -5.08, 40.8], [-10.55, -3.56, 38.18], [-7.4, -3.63, 37.89], [-8.67, -1.81, 35.44], [-9.35, -4.92, 35.52], [-12.65, -5.08, 46.11], [-13.69, -8.11, 46.27], [-14.73, -6.6, 43.56], [-11.61, -6.6, 43.46], [-12.65, -5.08, 40.8], [-13.69, -8.12, 40.8], [-14.78, -6.61, 38.13], [-11.67, -6.55, 38.11], [-12.56, -5.18, 35.12], [-13.65, -8.22, 35.57], [-2.25, -2.05, 46.11], [-3.29, -5.08, 46.27], [-4.33, -3.57, 43.56], [-13.69, -3.56, 43.46], [-2.24, -2.05, 40.8], [-3.28, -5.08, 40.8], [-4.3, -3.56, 38.01], [-13.68, -3.56, 37.87], [-2.36, -2.05, 35.02], [-3.19, -5.41, 35.34], [-6.41, -5.08, 46.11], [-7.45, -8.11, 46.27], [-8.49, -6.6, 43.56], [-5.36, -6.6, 43.46], [-6.4, -5.08, 40.8], [-7.45, -8.12, 40.8], [-8.54, -6.61, 38.22], [-5.45, -6.52, 37.8], [-6.31, -5.21, 34.32], [-7.47, -7.85, 35.65]], "largest_force_eV_per_A": 0.026}, "notes_on_the_results": {"warnings": ["The Fermi level has reached r²SCAN's own valence band, whose carriers hold it back, so the barriers are less sure. The edges are read just behind the relaxed atoms.", "The joined cell has rearranged, moving an atom of Se in BiSe₂ by 1.8 Å, and another search could end elsewhere.", "The crystals have begun to react or mix, and the values include that. These atoms have lost at least half of their shortest bonds to their own crystal, and are bonded to the other: 2 Se of BiSe₂ (from Se to Mg), 1 Se of BiSe₂ (from Bi to Er) and 1 Se of BiSe₂ (from Bi to Mg).", "Alone, the slab of BiSe₂ has rearranged, moving an atom of Se by 2.6 Å. Its bare levels are that slab's, and the work is measured against it.", "The comparison with measurements had no search of the whole zone, and took every spin–orbit shift from r²SCAN, so it doesn't test how the edges of BiSe₂ are found here."]}, "run_times": ["structure search with the learned potential PET-MAD and D3 (224 atoms): 523 s on 16 vCPUs (Intel Xeon).", "r²SCAN+rVV10 potentials and edges of a bulk crystal in our DFT code (12 atoms): 14 s on 16 vCPUs (AMD EPYC).", "HSE06 band edges of a bulk crystal in our DFT code (12 atoms): 15 s on 16 vCPUs (AMD EPYC).", "r²SCAN+rVV10 relaxation of a slab in our DFT code, 3 runs (80 to 224 atoms): 143 to 2,821 s each on 16 vCPUs (Intel Xeon).", "r²SCAN+rVV10 single point of a slab in our DFT code (224 atoms): 584 s on 60 vCPUs (Intel Xeon).", "r²SCAN+rVV10 single point of a slab in our DFT code, 2 runs (80 to 144 atoms): 136 to 336 s each on 16 vCPUs (Intel Xeon).", "HSE06 band edges of BiSe₂, at listed points and over the zone, in our DFT code (12 atoms): 23 s on 16 vCPUs (AMD EPYC).", "HSE06 band edges of BiSe₂ over the zone, without and with spin–orbit coupling, each started from r²SCAN, in our DFT code (12 atoms): 514 s on 16 vCPUs (Intel Xeon)."]}